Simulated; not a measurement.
{"material": "C2/m As₂Te₃(201) on Fm-3m LiCl(100)", "family": "junctions of semiconductors and insulators", "design": {"substrate": "LiCl", "film": "As2Te3", "fit": 1}, "method": "One abrupt interface between two stoichiometric slabs in vacuum, at 0 K, with the film strained to the substrate. Indices are on the axes of each space group's standard setting. Each crystal was relaxed beforehand in r²SCAN+rVV10 in VASP. The learned potential PET-MAD ranked its faces and endings, and with D3 chose the arrangement, and but for magnetic metals and some other magnets set the film's thinning and inner displacements and each slab's far face, which DFT holds as they are. r²SCAN+rVV10 in our DFT code (PAW, 480 eV, dipole correction) relaxed up to 6 Å on each side of the interface, and the same atoms of each slab alone, for up to three pairs of endings. The values are those of the pair with the highest work of separation less the cost of its two cuts, which is the potential's less what the bare slabs gain in DFT. Band edges are those of the unstrained bulk crystals in HSE06, plus any spin–orbit shift from r²SCAN in VASP, lined up by the atoms' potentials in each slab's middle, and followed to the interface along any field there.", "check_against_measurements": {"summary": "The valence offsets were compared with published measurements on 103 pairs, whatever face was measured, and the conduction offsets on 40, many of them derived from measured gaps. They were 0.91 and 0.93 eV off (root mean square). Half of the valence offsets were within 0.38 eV, but 19 missed by over 1 eV, and the worst by 3.9 eV. Sorted afterwards, those with a face that is said to be made neutral by a partly filled plane, or with a warning of a field, did no better than predicting no change, and those with a gap of over 6 eV were about 1.2 eV off. The work and the dipole are unchecked. About a fifth of the library was added after this comparison: most of its magnets, ordered alloys and semimetals, every crystal of over 24 atoms, and those with Pr, Nd or a noble gas.", "properties": {"valence offset": {"bar": "missed, with a mean error in a change of 0.92 eV, against a bar of 0.35 and 1.76 for predicting no change", "least_change_taken_as_resolved": "0.95 eV"}, "conduction offset": {"bar": "missed, with a mean error in a change of 0.70 eV, against a bar of 0.35 and 1.42 for predicting no change", "least_change_taken_as_resolved": "0.95 eV"}}}, "known_limit": "Our DFT code often warns that a k-mesh, which is shifted off Γ, lacks the crystal's symmetry. For 107 bulk crystals with that warning, the HSE06 gaps were within 0.1 eV of VASP's. Its effect on the slabs is untested.", "warnings": ["Spin–orbit coupling may close or invert As₂Te₃'s gap, which these edges don't allow for, so they may be out by a few tenths of an eV.", "Nothing tests how far the two crystals would react in time, or whether this interface could be grown. Other faces, endings or oxygen contents can give very different values."], "substrate": {"formula": "LiCl", "space_group": "Fm-3m", "lattice_lengths_A": [5.083, 5.083, 5.083], "face": "(100)", "cells_in_the_ending": 1, "outer_planes_before_relaxing": "LiCl, LiCl at 2.5 Å", "on_the_relaxed_bare_face": "each element's outermost atom lies at a depth of 0.0 Å for Cl and 0.2 Å for Li", "hse06_gap_eV": 7.89, "r2scan_rvv10_gap_without_spin_orbit_coupling_eV": 7.33, "spin_orbit_coupling_included": false, "bare_ionisation_energy_eV": 7.86, "bare_electron_affinity_eV": -0.04}, "film": {"formula": "As2Te3", "space_group": "C2/m", "lattice_lengths_A": [14.653, 4.022, 10.022], "face": "(201)", "cells_in_the_ending": 1, "outer_planes_before_relaxing": "Te, Te at 0.6 Å, AsTe at 1.3 Å, As at 1.9 Å", "on_the_relaxed_bare_face": "each element's outermost atom lies at a depth of 0.0 Å for Te and 1.4 Å for As", "note": "The lattice lengths are the unstrained crystal's, and the bare levels the strained film's.", "hse06_gap_eV": 0.67, "r2scan_rvv10_gap_without_spin_orbit_coupling_eV": 0.57, "spin_orbit_coupling_included": true, "bare_ionisation_energy_eV": 4.99, "bare_electron_affinity_eV": 4.32}, "fit": "2 cells of As₂Te₃(201) on 8 of LiCl(100), with [010] along [01-3], in 103.3 Å² and 208 atoms; the film is strained by +1.4% and −1.7% in the plane and +0.7% along its normal", "values": {"valence_offset_eV": 2.96, "conduction_offset_eV": -4.27, "work_of_separation_J_per_m2": 0.19, "shortest_distance_across_A": 3.16, "interface_dipole_eV": 0.09, "alignment": "straddling (type I), with the lower conduction edge in As₂Te₃ and the higher valence edge in As₂Te₃"}, "standard_errors": {}, "definitions": {"valence_offset_eV": "The film's valence edge less the substrate's.", "conduction_offset_eV": "The film's conduction edge less the substrate's.", "work_of_separation_J_per_m2": "The energy to part the interface into two relaxed slabs, with the film still strained.", "shortest_distance_across_A": "The shortest distance between an atom of the substrate and one of the film.", "interface_dipole_eV": "How far joining raises the film's levels against the substrate's, from where a common vacuum level puts them."}, "search": ["the learned potential PET-MAD, with D3's dispersion, relaxed 32 placings, and has a work of separation of 0.24 J/m² for this one", "LiCl ends, before relaxing and in one cell of its face, in LiCl, LiCl at 2.5 Å", "As₂Te₃ ends, before relaxing and in one cell of its face, in Te, Te at 0.6 Å, AsTe at 1.3 Å, As at 1.9 Å"], "other_endings": [], "bonding": "shortest distance across 3.16 Å (Te–Li, the film's atom first); contacts within 1.17 times their covalent radii and 0.7 Å of both atoms' shortest: none", "structure": {"cell_A": [[3.594, 7.188, 0.0], [-10.782, 7.188, 0.0], [0.0, 0.0, 56.0]], "symbols": "Li Cl Li Cl Li Cl Li Cl Li Cl Li Cl Li Cl Li Cl Li Cl Li Cl Li Cl Li Cl Li Cl Li Cl Li Cl Li Cl Li Cl Li Cl Li Cl Li Cl Li Cl Li Cl Li Cl Li Cl Li Cl Li Cl Li Cl Li Cl Li Cl Li Cl Li Cl Li Cl Li Cl Li Cl Li Cl Li Cl Li Cl Li Cl Li Cl Li Cl Li Cl Li Cl Li Cl Li Cl Li Cl Li Cl Li Cl Li Cl Li Cl Li Cl Li Cl Li Cl Li Cl Li Cl Li Cl Li Cl Li Cl Li Cl Li Cl Li Cl Li Cl Li Cl Li Cl Li Cl Te Te As Te As As Te As Te Te Te Te As Te As As Te As Te Te Te Te As Te As As Te As Te Te Te Te As Te As As Te As Te Te Te Te As Te As As Te As Te Te Te Te As Te As As Te As Te Te Te Te As Te As As Te As Te Te Te Te As Te As As Te As Te Te", "substrate_atoms": 128, "positions_from_the_learned_potential_A": [[-5.39, 8.99, 7.13], [-7.18, 7.19, 6.96], [-7.18, 7.19, 9.5], [-5.39, 8.98, 9.56], [-5.39, 8.98, 12.08], [-7.19, 7.19, 12.08], [-7.19, 7.19, 14.62], [-5.39, 8.98, 14.62], [-5.39, 8.98, 17.16], [-7.19, 7.19, 17.16], [-7.19, 7.19, 19.71], [-5.39, 8.98, 19.71], [-5.38, 8.98, 22.26], [-7.16, 7.19, 22.22], [-7.17, 7.19, 24.65], [-5.37, 8.97, 24.81], [-5.39, 12.58, 7.13], [-7.18, 10.78, 6.96], [-7.18, 10.79, 9.5], [-5.39, 12.58, 9.56], [-5.39, 12.58, 12.08], [-7.19, 10.78, 12.08], [-7.19, 10.78, 14.62], [-5.39, 12.58, 14.62], [-5.39, 12.58, 17.16], [-7.19, 10.78, 17.16], [-7.19, 10.78, 19.71], [-5.39, 12.58, 19.71], [-5.38, 12.59, 22.22], [-7.19, 10.78, 22.2], [-7.17, 10.78, 24.59], [-5.39, 12.6, 24.67], [-1.79, 5.39, 7.13], [-3.59, 3.59, 6.96], [-3.58, 3.6, 9.5], [-1.8, 5.39, 9.56], [-1.8, 5.39, 12.08], [-3.59, 3.59, 12.08], [-3.59, 3.59, 14.62], [-1.8, 5.39, 14.62], [-1.8, 5.39, 17.16], [-3.59, 3.59, 17.16], [-3.59, 3.59, 19.71], [-1.8, 5.39, 19.71], [-1.8, 5.39, 22.27], [-3.6, 3.6, 22.28], [-3.6, 3.59, 24.7], [-1.79, 5.38, 24.93], [-1.79, 8.99, 7.13], [-3.59, 7.19, 6.96], [-3.58, 7.19, 9.5], [-1.8, 8.98, 9.56], [-1.8, 8.98, 12.08], [-3.59, 7.19, 12.08], [-3.59, 7.19, 14.62], [-1.8, 8.98, 14.62], [-1.8, 8.98, 17.16], [-3.59, 7.19, 17.16], [-3.59, 7.19, 19.71], [-1.8, 8.98, 19.71], [-1.79, 8.98, 22.28], [-3.58, 7.17, 22.27], [-3.58, 7.18, 24.7], [-1.79, 8.98, 24.93], [-5.39, 5.39, 7.13], [-3.59, 10.78, 6.96], [-3.58, 10.79, 9.5], [-5.39, 5.39, 9.56], [-5.39, 5.39, 12.08], [-3.59, 10.78, 12.08], [-3.59, 10.78, 14.62], [-5.39, 5.39, 14.62], [-5.39, 5.39, 17.16], [-3.59, 10.78, 17.16], [-3.59, 10.78, 19.71], [-5.39, 5.39, 19.71], [-5.39, 5.4, 22.28], [-3.56, 10.77, 22.24], [-3.58, 10.78, 24.64], [-5.4, 5.38, 24.92], [-8.98, 8.99, 7.13], [-7.18, 14.37, 6.96], [-10.77, 7.19, 9.5], [-8.98, 8.98, 9.56], [-8.98, 8.98, 12.08], [0.0, 0.0, 12.08], [0.0, 0.0, 14.62], [-8.98, 8.98, 14.62], [-8.98, 8.98, 17.16], [0.0, 0.0, 17.16], [0.0, 0.0, 19.71], [-8.98, 8.98, 19.71], [-8.98, 8.99, 22.23], [-0.02, 0.02, 22.21], [-0.02, 0.01, 24.59], [-9.0, 9.01, 24.74], [1.8, 5.39, 7.13], [0.0, 3.59, 6.96], [0.01, 3.6, 9.5], [1.8, 5.39, 9.56], [1.8, 5.39, 12.08], [0.0, 3.59, 12.08], [0.0, 3.59, 14.62], [1.8, 5.39, 14.62], [1.8, 5.39, 17.16], [0.0, 3.59, 17.16], [0.0, 3.59, 19.71], [1.8, 5.39, 19.71], [1.8, 5.39, 22.26], [-0.02, 3.61, 22.24], [-0.01, 3.6, 24.65], [1.82, 5.39, 24.81], [-1.79, 1.8, 7.13], [0.0, 7.19, 6.96], [0.01, 7.19, 9.5], [-1.8, 1.79, 9.56], [-1.8, 1.8, 12.08], [0.0, 7.19, 12.08], [0.0, 7.19, 14.62], [-1.8, 1.8, 14.62], [-1.8, 1.8, 17.16], [0.0, 7.19, 17.16], [0.0, 7.19, 19.71], [-1.8, 1.8, 19.71], [-1.8, 1.81, 22.28], [-0.01, 7.19, 22.27], [-0.01, 7.19, 24.68], [-1.8, 1.8, 24.88], [-0.11, 4.02, 49.04], [-6.93, 11.54, 48.49], [-0.34, 8.58, 47.72], [-4.55, 8.15, 47.81], [1.68, 5.38, 47.21], [-7.17, 9.41, 46.62], [-0.86, 6.59, 45.98], [-3.3, 9.77, 46.03], [1.47, 3.24, 45.31], [-5.35, 10.78, 44.74], [-3.38, 7.59, 43.39], [0.59, 7.97, 42.75], [-5.47, 8.61, 42.15], [-7.86, 11.81, 41.99], [-1.62, 8.99, 41.48], [0.34, 5.87, 40.89], [-4.18, 10.24, 40.36], [-8.38, 9.86, 40.2], [-1.87, 6.89, 39.62], [0.29, 3.67, 38.98], [-6.68, 11.33, 37.67], [-4.5, 8.11, 37.03], [2.02, 5.15, 36.43], [-0.37, 8.36, 36.27], [-6.71, 9.12, 35.76], [-2.95, 9.61, 35.17], [1.51, 3.19, 34.64], [-0.9, 6.41, 34.47], [-5.17, 10.62, 33.9], [-3.01, 7.4, 33.26], [0.73, 7.84, 31.88], [-7.88, 11.79, 31.4], [-1.27, 8.83, 30.49], [-5.48, 8.39, 30.69], [0.79, 5.59, 30.01], [-8.06, 9.61, 29.52], [-1.77, 6.83, 28.72], [-4.26, 9.99, 28.91], [0.58, 3.45, 28.18], [-6.35, 11.03, 27.74], [1.69, 7.61, 49.04], [-8.73, 7.95, 48.49], [-2.14, 4.99, 47.72], [-6.35, 4.56, 47.81], [-0.11, 1.79, 47.21], [-5.37, 13.0, 46.62], [-2.66, 3.0, 45.98], [-5.1, 6.17, 46.03], [3.27, 6.83, 45.31], [-7.15, 7.19, 44.74], [-5.18, 4.0, 43.39], [-1.2, 4.37, 42.75], [-7.26, 5.02, 42.15], [-9.66, 8.22, 41.99], [-3.42, 5.39, 41.48], [-1.45, 2.28, 40.89], [-5.98, 6.65, 40.36], [-6.59, 13.46, 40.2], [-3.67, 3.29, 39.62], [2.09, 7.26, 38.98], [-8.47, 7.73, 37.67], [-6.3, 4.51, 37.03], [0.22, 1.56, 36.43], [-2.17, 4.76, 36.27], [-4.91, 12.72, 35.76], [-4.75, 6.01, 35.17], [3.31, 6.79, 34.64], [-2.7, 2.81, 34.47], [-6.97, 7.02, 33.9], [-4.8, 3.81, 33.26], [-1.05, 4.26, 31.88], [-9.68, 8.19, 31.44], [-3.06, 5.24, 30.49], [-3.68, 11.93, 30.67], [-0.99, 2.0, 30.02], [-6.27, 13.22, 29.55], [-3.56, 3.23, 28.73], [-6.0, 6.38, 28.95], [2.4, 7.06, 28.19], [-8.03, 7.39, 27.71]], "relaxed_positions_A": [[-5.39, 8.99, 7.13], [-7.18, 7.19, 6.96], [-7.18, 7.19, 9.5], [-5.39, 8.98, 9.56], [-5.39, 8.98, 12.08], [-7.19, 7.19, 12.08], [-7.19, 7.19, 14.62], [-5.39, 8.98, 14.62], [-5.39, 8.98, 17.16], [-7.19, 7.19, 17.16], [-7.19, 7.19, 19.71], [-5.39, 8.98, 19.71], [-5.38, 8.97, 22.26], [-7.16, 7.19, 22.21], [-7.16, 7.18, 24.66], [-5.36, 8.96, 24.77], [-5.39, 12.58, 7.13], [-7.18, 10.78, 6.96], [-7.18, 10.79, 9.5], [-5.39, 12.58, 9.56], [-5.39, 12.58, 12.08], [-7.19, 10.78, 12.08], [-7.19, 10.78, 14.62], [-5.39, 12.58, 14.62], [-5.39, 12.58, 17.16], [-7.19, 10.78, 17.16], [-7.19, 10.78, 19.71], [-5.39, 12.58, 19.71], [-5.39, 12.59, 22.22], [-7.19, 10.78, 22.2], [-7.17, 10.77, 24.61], [-5.39, 12.59, 24.66], [-1.79, 5.39, 7.13], [-3.59, 3.59, 6.96], [-3.58, 3.6, 9.5], [-1.8, 5.39, 9.56], [-1.8, 5.39, 12.08], [-3.59, 3.59, 12.08], [-3.59, 3.59, 14.62], [-1.8, 5.39, 14.62], [-1.8, 5.39, 17.16], [-3.59, 3.59, 17.16], [-3.59, 3.59, 19.71], [-1.8, 5.39, 19.71], [-1.79, 5.39, 22.3], [-3.6, 3.59, 22.26], [-3.6, 3.59, 24.71], [-1.79, 5.38, 24.91], [-1.79, 8.99, 7.13], [-3.59, 7.19, 6.96], [-3.58, 7.19, 9.5], [-1.8, 8.98, 9.56], [-1.8, 8.98, 12.08], [-3.59, 7.19, 12.08], [-3.59, 7.19, 14.62], [-1.8, 8.98, 14.62], [-1.8, 8.98, 17.16], [-3.59, 7.19, 17.16], [-3.59, 7.19, 19.71], [-1.8, 8.98, 19.71], [-1.79, 8.98, 22.3], [-3.57, 7.17, 22.25], [-3.58, 7.17, 24.69], [-1.79, 8.98, 24.91], [-5.39, 5.39, 7.13], [-3.59, 10.78, 6.96], [-3.58, 10.79, 9.5], [-5.39, 5.39, 9.56], [-5.39, 5.39, 12.08], [-3.59, 10.78, 12.08], [-3.59, 10.78, 14.62], [-5.39, 5.39, 14.62], [-5.39, 5.39, 17.16], [-3.59, 10.78, 17.16], [-3.59, 10.78, 19.71], [-5.39, 5.39, 19.71], [-5.39, 5.39, 22.3], [-3.57, 10.77, 22.22], [-3.58, 10.78, 24.65], [-5.39, 5.38, 24.89], [-8.98, 8.99, 7.13], [-7.18, 14.37, 6.96], [-10.77, 7.19, 9.5], [-8.98, 8.98, 9.56], [-8.98, 8.98, 12.08], [0.0, 0.0, 12.08], [0.0, 0.0, 14.62], [-8.98, 8.98, 14.62], [-8.98, 8.98, 17.16], [0.0, 0.0, 17.16], [0.0, 0.0, 19.71], [-8.98, 8.98, 19.71], [-8.99, 8.99, 22.25], [-0.02, 0.01, 22.21], [-0.01, 0.0, 24.63], [-9.0, 9.01, 24.74], [1.8, 5.39, 7.13], [0.0, 3.59, 6.96], [0.01, 3.6, 9.5], [1.8, 5.39, 9.56], [1.8, 5.39, 12.08], [0.0, 3.59, 12.08], [0.0, 3.59, 14.62], [1.8, 5.39, 14.62], [1.8, 5.39, 17.16], [0.0, 3.59, 17.16], [0.0, 3.59, 19.71], [1.8, 5.39, 19.71], [1.8, 5.39, 22.27], [-0.02, 3.61, 22.24], [0.0, 3.6, 24.69], [1.81, 5.38, 24.8], [-1.79, 1.8, 7.13], [0.0, 7.19, 6.96], [0.01, 7.19, 9.5], [-1.8, 1.79, 9.56], [-1.8, 1.8, 12.08], [0.0, 7.19, 12.08], [0.0, 7.19, 14.62], [-1.8, 1.8, 14.62], [-1.8, 1.8, 17.16], [0.0, 7.19, 17.16], [0.0, 7.19, 19.71], [-1.8, 1.8, 19.71], [-1.8, 1.81, 22.29], [-0.01, 7.19, 22.26], [0.0, 7.19, 24.69], [-1.8, 1.8, 24.85], [-0.09, 4.02, 49.12], [-6.92, 11.55, 48.57], [-0.32, 8.58, 47.79], [-4.54, 8.15, 47.88], [1.7, 5.38, 47.28], [-7.16, 9.41, 46.69], [-0.85, 6.59, 46.06], [-3.28, 9.77, 46.1], [1.48, 3.24, 45.39], [-5.34, 10.78, 44.81], [-3.36, 7.59, 43.47], [0.61, 7.97, 42.82], [-5.45, 8.61, 42.22], [-7.84, 11.81, 42.07], [-1.6, 8.99, 41.55], [0.36, 5.87, 40.96], [-4.17, 10.24, 40.43], [-8.37, 9.86, 40.27], [-1.86, 6.89, 39.69], [0.3, 3.67, 39.05], [-6.66, 11.33, 37.74], [-4.48, 8.11, 37.1], [2.03, 5.16, 36.5], [-0.36, 8.36, 36.34], [-6.7, 9.13, 35.83], [-2.94, 9.61, 35.24], [1.52, 3.2, 34.71], [-0.88, 6.41, 34.55], [-5.15, 10.62, 33.97], [-2.99, 7.4, 33.33], [0.79, 7.82, 31.93], [-7.84, 11.76, 31.37], [-1.25, 8.84, 30.63], [-5.62, 8.47, 30.78], [0.77, 5.62, 30.05], [-8.08, 9.63, 29.49], [-1.72, 6.82, 28.85], [-4.31, 10.01, 29.0], [0.54, 3.47, 28.2], [-6.34, 11.01, 27.73], [1.7, 7.61, 49.12], [-8.71, 7.95, 48.57], [-2.12, 4.99, 47.79], [-6.34, 4.56, 47.88], [-0.1, 1.79, 47.28], [-5.36, 13.0, 46.69], [-2.65, 3.0, 46.06], [-5.08, 6.18, 46.1], [3.28, 6.83, 45.39], [-7.13, 7.19, 44.81], [-5.16, 4.0, 43.47], [-1.19, 4.37, 42.82], [-7.25, 5.02, 42.22], [-9.64, 8.22, 42.07], [-3.4, 5.39, 41.55], [-1.44, 2.28, 40.96], [-5.96, 6.65, 40.43], [-6.57, 13.46, 40.27], [-3.66, 3.29, 39.69], [2.1, 7.26, 39.05], [-8.46, 7.73, 37.74], [-6.28, 4.51, 37.1], [0.24, 1.56, 36.5], [-2.16, 4.77, 36.34], [-4.9, 12.72, 35.83], [-4.73, 6.01, 35.24], [3.32, 6.79, 34.71], [-2.68, 2.82, 34.55], [-6.95, 7.03, 33.97], [-4.79, 3.81, 33.33], [-1.0, 4.24, 31.93], [-9.64, 8.17, 31.4], [-3.04, 5.24, 30.62], [-3.82, 12.0, 30.77], [-1.0, 2.01, 30.05], [-6.29, 13.22, 29.53], [-3.51, 3.22, 28.85], [-6.04, 6.4, 29.06], [2.36, 7.09, 28.21], [-8.01, 7.37, 27.7]], "largest_force_eV_per_A": 0.033}, "run_times": ["structure search with the learned potential PET-MAD and D3 (208 atoms): 426 s on 16 vCPUs (AMD EPYC).", "r²SCAN+rVV10 potentials and edges of a bulk crystal in our DFT code, 2 runs (2 to 10 atoms): 6 to 7 s each on 16 vCPUs (AMD EPYC).", "HSE06 band edges of a bulk crystal in our DFT code, 2 runs (2 to 10 atoms): 4 to 19 s each on 16 vCPUs (AMD EPYC).", "r²SCAN+rVV10 relaxation of a slab in our DFT code, 3 runs (80 to 208 atoms): 62 to 594 s each on 16 vCPUs (Intel Xeon).", "r²SCAN+rVV10 single point of a slab in our DFT code, 3 runs (80 to 208 atoms): 121 to 407 s each on 16 vCPUs (Intel Xeon)."]}